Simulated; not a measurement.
{"property": "capture of carriers at a defect's level", "host": "SiGe, ordered as zinc blende (the real alloy is random)", "formula": "SiGe", "space_group": "F-43m", "defect": "P on a site of Ge next to an interstitial O", "symbol": "P_Ge–O_i", "level": "(0/-1)", "method": "Every value is calculated by DFT, and not measured, in a plane-wave PAW program. The cell has 216 sites, on r²SCAN's lattice. Each charge's start came from a search of many sites, shapes and spins in r²SCAN and HSE06, on an earlier build. HSE06 relaxed those starts. To find two states that a downhill path joins, one charge's structure is then given the other charge and relaxed. There is no spin–orbit coupling, dispersion term, vibrational entropy or narrowing of the gap by vibrations.", "no_result_in_HSE06": "When the lowest P_Ge–O_i(-1) was given a hole, a carrier stayed spread over the cell as it relaxed. When the lowest P_Ge–O_i(0) was given an electron, it relaxed to a state 0.49 eV above the lowest P_Ge–O_i(-1). No two localised states with their level in the gap were obtained. So it has no curves, which doesn't show that the real defect lacks this level.", "run_times": ["HSE06 relaxation and search for lower electronic states in the DFT code, 4 runs (217 atoms): 50 to 95 s each on one H100."]}